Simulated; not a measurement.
{"formula": "KTcF8", "space_group": "P4/nmm", "property": "orbital make-up of the electronic states", "method": {"name": "r²SCAN, with Löwdin's projections of the states", "program": "our DFT code", "known_error": "In our tests on 61 crystals, our DFT code and VASP agreed within 0.05 eV on a centre and 1 point on a share nine times in ten, but another choice of orbitals often changes a share by 10 to 60% of itself, and typically moves a centre by 0.1 eV, or by 0.3 for an early metal's d and 0.7 for a metal's p."}, "notes": ["Our DFT code projects the states on free atoms' orbitals, made orthogonal by Löwdin's method, and our own script averages over energy, so counts and shares are approximate.", "A shell's centre is the mean energy of the middle 80% of its filled states, over all its element's atoms, and its marks are the means around their 10% and 90% points. Its count includes its share of the bonds, so a formally empty shell has one too.", "What a shell has below the lowest energy that is counted, as in the 2s bands of N, O and F, is left out, so its count can be short.", "Energies are from the valence-band top, and states are counted down to −12 eV, or −17 for K 3p. A shell may have gaps between its marks, so its centre is a mean and needn't be a level. Weight in a distant band can pull a mark far out, and the centre too.", "The shares of the highest filled and the lowest empty state are means over any states that are degenerate with them. Those within 0.3 eV can differ, since a flatter band nearby can outweigh that state.", "The rest of the states lies in shells that aren't named, such as most elements' outer s, or in no orbital, as between the atoms. Most metals' empty p shells aren't projected on, so their neighbours' counts and shares take in part of that weight.", "The remaining notes are on the crystal's structure and ground state.", "The gap of a halide in r²SCAN is typically 25 to 35% too narrow, by our tests."], "values": {"filled_shells": {"K 3p": {"electrons_per_atom": 6.0, "centre_eV": -9.3, "lower_mark_eV": -9.4, "upper_mark_eV": -9.2}, "Tc 4d": {"electrons_per_atom": 3.8, "centre_eV": -5.43, "lower_mark_eV": -5.7, "upper_mark_eV": -4.8}, "F 2p": {"electrons_per_atom": 5.4, "centre_eV": -2.14, "lower_mark_eV": -5.1, "upper_mark_eV": -0.5}}, "shares_within_0.3_eV_of_the_valence_band_top_percent": {"F 2p": 100}, "shares_within_0.3_eV_of_the_conduction_band_bottom_percent": {"Tc 4d": 57, "F 2p": 41, "the rest": 2}, "shares_of_the_highest_filled_state_percent": {"F 2p": 100}, "shares_of_the_lowest_empty_state_percent": {"Tc 4d": 59, "F 2p": 39, "the rest": 2}}, "structure": {"origin_choice": 2, "cell": {"a": 7.306, "c": 4.929}, "sites": [["K", "2a", 0.75, 0.25, 0], ["Tc", "2c", 0.25, 0.25, 0.3923], ["F", "8i", 0.25, 0.0309, 0.5949], ["F", "8j", 0.0962, 0.0962, 0.1795]], "relaxed_in": "r²SCAN", "starting_structure": "a guess, made by putting other elements into another crystal's structure, and relaxing or resizing it with learned potentials"}, "ground_state": {"method": "r²SCAN", "program": "our DFT code", "energy_above_hull_meV_per_atom": 0, "magnetic_order": "none"}, "notes_on_the_results": {"notes": ["The highest energy at which K 3p holds most of the states is −9.24 eV, and the next band begins 3.45 eV above that."]}, "run_times": {"this_property": ["Our DFT code, r²SCAN single point with density of states (20 atoms, 80 k-points, 704-point k-mesh for the density of states): 17 s on 16 vCPUs (AMD EPYC)."]}}